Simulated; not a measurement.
{"film": "amorphous In–Sn oxide (In:Sn = 9:1)", "defect": "one H in an oxygen vacancy", "series": "Single H atoms in oxygen vacancies in amorphous In–Sn oxide (In:Sn = 9:1), from site to site", "method": "Plane-wave PAW DFT in our DFT code, at the one k-point (¼, ¼, ¼) and at the film's own fixed lattice. r²SCAN found the structures, with the middle of a smooth cutoff at 330 eV in the searches and then at 540 eV. HSE06, DD-PBE0 and HISS are single points at those structures, at 510 eV. DD-PBE0 has 1/ε∞ = 0.242 of exact exchange, by the film's calculated ε∞, and HISS is a double range-separated hybrid. An even number of electrons was relaxed without spin, and then tested for a lower magnetic state in r²SCAN, but in the hybrids only at saddles with a narrow gap. \"HSE06, relaxed\" is no single point, but has each structure converged again in HSE06. At each charge DFT relaxed starting structures about the site, and for a full shell that stayed there a learned potential proposed more. The lowest form at the site was taken, which needn't be the lowest in the cell. Where hops were searched, it then settled, step by step, into any lower minimum that it reaches with its electrons kept, either over less than 0.2 eV or, if that minimum is no hop away, by a way no higher than its lowest hop. Values are for the settled form unless they say otherwise. Only forms with the H on metal were searched, and a hydroxyl beside trapped electrons may lie lower, as one did by 1.1 eV in r²SCAN in a cell of amorphous SnO₂. Further electrons count as the defect's if a metal within 4.2 Å of the H has a good share of them, so their trap may be a new bond beside it. Some starts at −1 moved metals, an O or the H by 1 to 3 Å to make room for one, and how fast such a form arises is unknown. The learned potential followed up only the first round of those starts, and only where that gave a new or lower form. A hop moves an O or H by over 1.5 Å to another site, or changes what an H is bonded to. It keeps any trapped electrons at every minimum and saddle on its way, and in r²SCAN has a barrier back of at least 0.15 eV. Its barrier is r²SCAN's highest saddle over the start, with no zero-point energy or correction for images. Where it has several, those within 0.1 eV of that one were tested too, and some lower ones, as where its prefactor is large. Its rate adds the waiting time over any of them that lengthens the wait by a quarter or more in some method. An untested one may still be the slowest. A rate is along that one way, and counts no time in any minimum but the start. A hop's end may fall further. A single hop may be undone, so these aren't the activation energies of diffusion. Climbing-image nudged elastic bands (NEBs) ran towards the likeliest neighbouring minima. A saddle was sought at each hump, and any that converged was relaxed down both sides, until saddles, or NEBs with no hump, joined the two ends, or a few rounds had run. The lowest hops found are given, with each sort of end in turn. Rates are from harmonic transition-state theory with quantum modes and no thermal expansion, times Skodje and Truhlar's tunnelling factor for a parabolic barrier. A prefactor is one saddle's rate divided by exp(−barrier/kT), so it includes the zero-point energy, which the barrier leaves out. Every method's rate has r²SCAN's prefactor, in which any other mode within 15 cm⁻¹ of zero counts as 15. The modes are the whole cell's, at the lower cutoff. Structures and charges are r²SCAN's. A metal counts as bonded to O and to H within 2.65 and 2.45 Å for In and 2.6 and 2.35 Å for Sn. A bond to O is broken or made if it passes that by 0.15 Å on both sides. Coordinates are in Å from the O, the vacant site, the H or the middle of two H.", "film's_making": "The film is modelled by 6 cubic and periodic cells of 153 atoms, with no surface and no hydrogen of their own. They're fully oxidised (In at +3, Sn at +4), so no cation dopes them, and they have no carriers. A learned potential cooled each from a melt, at 30 K/ps from 1,900 to 700 K, at no pressure. Its cations began mixed at random, and cells so small can't show whether they would separate. 6 more of this film's cells were dropped for beginning to crystallise. r²SCAN relaxed the cells to zero pressure, though a cube keeps a shear stress, mostly of 1 to 2 GPa, and aged them: it put a vacancy (neutral, and +2) or a proton at each O, or a hydride beside each metal atom, relaxed, undid that and relaxed again, and kept forms that were over 0.04 eV lower with no O–O or metal–metal bond. A wider search can still find lower ones. A sputtered or ALD film isn't made so, and its structure may differ.", "known_errors": "A random sample of defects was repeated, across some tens of amorphous oxides of In or Sn with various other cations. At the same structures, 55 r²SCAN barriers differed in VASP by 0.04 eV (root mean square; 5% of their mean). Against the RPA at the same structures, 227 barriers differed by 14% of their mean in r²SCAN, 8% in HSE06, 7% in DD-PBE0 and 18% in HISS (root mean squares). On average r²SCAN's were 7% lower, and HISS's 7% higher. The following tests are of the same methods in amorphous In–Ga–Zn oxides, and not in this film. At 34 sites r²SCAN's search was repeated with twice the effort and another seed. Of their 50 lowest barriers, 37 stayed within 0.05 eV. The rest moved by a median of 24%, and three several-fold, mostly as the defect began in another form. At the full cutoff and with opposite finite differences, 12 hops' r²SCAN prefactors moved by 0.08 of a decade (root mean square; 20%), but the harmonic approximation itself wasn't tested. Converged again in cells eight times as large, in r²SCAN at the lower cutoff, 61 barriers moved by 0.10 eV (root mean square; 12% of their mean), and most where the defect rearranges the film widely. Nine more had saddles whose filled level lay over r²SCAN's conduction edge or within 0.3 eV of it, and at least four of those ionised. Even with their electrons kept at the defect, the nine fell by 25% on average (17% in HSE06 at those structures), and two by over 75%.", "lab_check": "Nothing that this method gives for defects in this film has been checked against measurements. Against six measured amorphous oxides with Sn or Mg, HSE06's gaps were on average 31% too narrow, and HISS's and DD-PBE0's 12 and 15% off (root mean squares). What follows is of the same method in oxides of In, Ga and Zn alone. We found no measured barrier or rate that is known to be this defect's, so these values are unchecked. Models of films' anneals and transistors' drift that were built on like calculations have missed their tests against measurements.", "cell": {"atoms": "In54 Sn6 O93", "side_Å": 12.61, "film's_density_g/cm³": 6.94}, "site": "cell 4, site 77 (In4), an O that was chosen at random, apart from its cell's others", "charges": [{"charge": "+1", "start": {"vacant_O_site_in_the_perfect_film": {"its_metals_(and_how_many_O_each_has)": "In at 2.07 Å (6 O), In at 2.10 Å (6 O), In at 2.29 Å (6 O), In at 2.38 Å (6 O)", "Bader_charge_e": -1.29, "electron's_potential_energy_over_the_mean_at_O_eV": 0.18}, "hydrogen_is": "H on metal", "hydrogen": [{"nearest_O_Å": 2.614, "its_metals": "In at 1.83 Å (5 O), In at 1.91 Å (5 O)", "Bader_charge_e": -0.45}]}, "search": "49 relaxations at neighbouring places, 44 NEBs and 52 saddles", "ionising": "It can give electrons to the conduction band, as it becomes a hydroxyl. In r²SCAN the lowest such way found has its top 1.03 eV over the start. That is only an upper bound, and has no rate, since the band lies well over its true edge at this k-point.", "hops": [{"hop": "from H on metal to a hydroxyl", "saddles_on_the_way": 1, "H_moves_Å": [2.47], "film's_change": {"furthest_move": "In by 0.85 Å", "move_over_0.5_Å": "1 In and 3 O", "bonds_broken": "4 In–O and 1 Sn–O", "bonds_made": "2 In–O"}, "saddle": {"its_unstable_mode_moves_most": "H", "hydrogen": [{"nearest_O_Å": 1.527, "its_metals": "In at 1.96 Å (4 O), In at 2.07 Å (5 O)", "Bader_charge_e": -0.03}], "atoms_within_3.5_Å_of_the_moving_H_xyz": "H 0.00 0.00 0.00; O -1.45 -0.46 -0.15; In 1.85 0.55 0.30; In -0.90 1.46 -1.16; O -0.04 -0.54 2.47; O 2.14 -1.32 -1.22; O -0.75 -0.16 -2.85; In -2.01 -1.26 1.78; O -1.95 2.42 0.40; In -1.95 -1.61 -1.86; O 2.04 1.33 2.38", "imaginary_wavenumber_cm⁻¹": 1094}, "end": {"hydrogen_is": "a hydroxyl", "hydrogen": [{"nearest_O_Å": 0.971, "next_O_Å": 2.4, "between_those_O_Å": 2.87, "nearest_O's_metals": "In at 2.17 Å (5 O), In at 2.19 Å (6 O), In at 2.56 Å (5 O)", "Bader_charge_e": 0.56}], "trapped_electrons": {"of_the_highest_filled_level": "In with 4 O has 19% (and gains 0.66 e), In with 5 O has 15% (and gains 0.46 e)", "closest_of_those_metals": "In–In at 2.87 Å, against 3.61 in the perfect film"}}, "end_over_the_start_eV": {"r²SCAN": -0.45, "HSE06": -0.4, "DD-PBE0": -0.41, "HISS": -0.08}, "barrier_eV": {"r²SCAN": 1.03, "HSE06": 1.21, "DD-PBE0": 1.2, "HISS": 1.58, "HSE06, relaxed": 1.18}, "barrier's_range_across_methods": {"eV": 0.55, "percent_of_their_mean": 44}, "zero-point_change_eV": -0.12, "rates": {"100 °C": {"prefactor_THz": 890.0, "log10_of_the_rate_per_second": {"r²SCAN": 1.0, "HSE06": -1.4, "DD-PBE0": -1.3, "HISS": -6.4, "HSE06, relaxed": -1.0}, "range_in_decades": 7.4, "H's_rate_over_D's": 3.1}, "250 °C": {"prefactor_THz": 290.0, "log10_of_the_rate_per_second": {"r²SCAN": 4.5, "HSE06": 2.8, "DD-PBE0": 2.9, "HISS": -0.7, "HSE06, relaxed": 3.1}, "range_in_decades": 5.3, "H's_rate_over_D's": 2.1}, "400 °C": {"prefactor_THz": 180.0, "log10_of_the_rate_per_second": {"r²SCAN": 6.5, "HSE06": 5.2, "DD-PBE0": 5.3, "HISS": 2.4, "HSE06, relaxed": 5.4}, "range_in_decades": 4.1, "H's_rate_over_D's": 1.8}}, "notes": ["At the end, relaxing in HSE06 led to another structure, with a move of 0.6 Å, so that has no value."]}, {"hop": "from H on metal to a hydroxyl", "saddles_on_the_way": 2, "H_moves_Å": [2.44], "film's_change": {"furthest_move": "O by 1.02 Å", "move_over_0.5_Å": "5 O and 1 In", "bonds_broken": "3 In–O and 1 Sn–O", "bonds_made": "3 In–O"}, "saddle": {"its_unstable_mode_moves_most": "H", "hydrogen": [{"nearest_O_Å": 1.57, "its_metals": "In at 1.96 Å (4 O), In at 2.00 Å (5 O)", "Bader_charge_e": -0.09}], "atoms_within_3.5_Å_of_the_moving_H_xyz": "H 0.00 0.00 0.00; O -1.41 0.68 0.15; In 1.46 -1.31 0.05; In -0.90 -0.35 -1.75; O 0.54 2.43 -0.44; In 1.81 1.76 1.05; O 0.17 -2.25 1.62; O -1.80 -2.03 -0.78; O 2.04 -0.21 1.97; In -2.30 0.86 2.06; O 0.61 0.81 -3.05; In -1.53 2.82 -0.57; O 0.22 2.04 2.63; O 3.19 1.05 -0.49; O -2.00 1.31 -2.52", "imaginary_wavenumber_cm⁻¹": 1100}, "end": {"hydrogen_is": "a hydroxyl", "hydrogen": [{"nearest_O_Å": 0.971, "next_O_Å": 1.83, "between_those_O_Å": 2.65, "nearest_O's_metals": "In at 2.11 Å (6 O), In at 2.31 Å (5 O)", "Bader_charge_e": 0.57}], "trapped_electrons": {"of_the_highest_filled_level": "In with 4 O has 21% (and gains 0.65 e), In with 5 O has 15% (and gains 0.41 e)", "closest_of_those_metals": "In–In at 2.81 Å, against 3.61 in the perfect film"}}, "end_over_the_start_eV": {"r²SCAN": -0.8, "HSE06": -0.69, "DD-PBE0": -0.71, "HISS": -0.29, "HSE06, relaxed": -0.76}, "barrier_eV": {"r²SCAN": 1.07, "HSE06": 1.32, "DD-PBE0": 1.3, "HISS": 1.79, "HSE06, relaxed": 1.24}, "barrier's_range_across_methods": {"eV": 0.72, "percent_of_their_mean": 54}, "zero-point_change_eV": -0.15, "rates": {"100 °C": {"prefactor_THz": 14000.0, "log10_of_the_rate_per_second": {"r²SCAN": 1.7, "HSE06": -1.6, "DD-PBE0": -1.4, "HISS": -8.0, "HSE06, relaxed": -0.6}, "range_in_decades": 9.7, "H's_rate_over_D's": 2.9}, "250 °C": {"prefactor_THz": 4300.0, "log10_of_the_rate_per_second": {"r²SCAN": 5.4, "HSE06": 2.9, "DD-PBE0": 3.1, "HISS": -1.6, "HSE06, relaxed": 3.7}, "range_in_decades": 6.9, "H's_rate_over_D's": 2.0}, "400 °C": {"prefactor_THz": 2700.0, "log10_of_the_rate_per_second": {"r²SCAN": 7.4, "HSE06": 5.6, "DD-PBE0": 5.7, "HISS": 2.0, "HSE06, relaxed": 6.2}, "range_in_decades": 5.4, "H's_rate_over_D's": 1.7}}, "notes": ["Its prefactor is unusually large, as the modes are much softer at the saddle. The harmonic rate may be too high, or another of its saddles may limit it."]}, {"hop": "H moves among the metals", "saddles_on_the_way": 1, "H_moves_Å": [3.33], "film's_change": {"furthest_move": "O by 0.93 Å", "move_over_0.5_Å": "2 O", "bonds_broken": "2 In–O", "bonds_made": "1 In–O"}, "saddle": {"its_unstable_mode_moves_most": "H", "hydrogen": [{"nearest_O_Å": 2.554, "its_metals": "In at 2.21 Å (5 O)", "Bader_charge_e": -0.48}], "atoms_within_3.5_Å_of_the_moving_H_xyz": "H 0.00 0.00 0.00; In -1.82 0.78 0.97; In -0.76 -0.13 -2.39; O -2.05 1.00 -1.16; O 0.54 -2.37 0.93; In 1.92 1.73 0.32; O 2.37 -0.21 1.12; In 2.07 -1.66 -0.44; O 0.62 2.47 -1.08; O -1.30 -1.97 -1.50; In 0.86 -0.62 2.62; O 0.40 2.10 1.91; O -2.89 -1.14 1.05; In -1.65 -2.83 0.44; O -1.23 0.04 3.07", "imaginary_wavenumber_cm⁻¹": 575}, "end": {"hydrogen_is": "H on metal", "hydrogen": [{"nearest_O_Å": 2.456, "its_metals": "In at 1.77 Å (4 O), In at 2.00 Å (5 O)", "Bader_charge_e": -0.41}]}, "end_over_the_start_eV": {"r²SCAN": 1.16, "HSE06": 1.11, "DD-PBE0": 1.11, "HISS": 1.1, "HSE06, relaxed": 1.08}, "barrier_eV": {"r²SCAN": 1.64, "HSE06": 1.72, "DD-PBE0": 1.72, "HISS": 1.95, "HSE06, relaxed": 1.7}, "barrier's_range_across_methods": {"eV": 0.31, "percent_of_their_mean": 18}, "zero-point_change_eV": -0.09, "rates": {"100 °C": {"prefactor_THz": 94.0, "log10_of_the_rate_per_second": {"r²SCAN": -8.2, "HSE06": -9.3, "DD-PBE0": -9.2, "HISS": -12.3, "HSE06, relaxed": -9.0}, "range_in_decades": 4.1, "H's_rate_over_D's": 2.5}, "250 °C": {"prefactor_THz": 49.0, "log10_of_the_rate_per_second": {"r²SCAN": -2.1, "HSE06": -2.9, "DD-PBE0": -2.8, "HISS": -5.1, "HSE06, relaxed": -2.7}, "range_in_decades": 2.9, "H's_rate_over_D's": 1.9}, "400 °C": {"prefactor_THz": 36.0, "log10_of_the_rate_per_second": {"r²SCAN": 1.3, "HSE06": 0.7, "DD-PBE0": 0.7, "HISS": -1.0, "HSE06, relaxed": 0.8}, "range_in_decades": 2.3, "H's_rate_over_D's": 1.7}}}]}], "note_on_the_runs": "A run of rough relaxations has up to four, with the time of all and the steps of the longest.", "run_times": ["rough r²SCAN relaxations of a search, in our DFT code, 18 runs (153 atoms): 534 to 1,762 s each on 4 vCPUs (AMD EPYC, Intel Xeon).", "rough r²SCAN bands, with their saddles and descents, in our DFT code, 44 runs (153 atoms): 235 to 5,054 s each on 4 vCPUs (AMD EPYC, Intel Xeon).", "r²SCAN saddle search and single point, in our DFT code, 4 runs (153 atoms): 456 to 603 s each on 8 vCPUs (Intel Xeon).", "single points in HSE06, DD-PBE0, HISS, with the search for lower states, in our DFT code, 6 runs (153 atoms): 37 to 42 s each on one H100.", "HSE06 saddle search and single point, in our DFT code, 3 runs (153 atoms): 31 to 52 s each on one H100.", "r²SCAN relaxation and single point, in our DFT code, 3 runs (153 atoms): 468 to 586 s each on 8 vCPUs (Intel Xeon).", "HSE06 relaxation and single point, in our DFT code, 3 runs (153 atoms): 24 to 28 s each on one H100.", "the whole cell's rough r²SCAN force constants, by finite differences, in our DFT code, 4 runs (153 atoms): 149 to 182 s each on one H100."]}